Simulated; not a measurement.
{"formula": "Ba4Ru3OsO12", "space_group": "R-3m", "property": "altermagnetism and spin splitting", "method": {"name": "r²SCAN", "program": "dft", "known_error": "Its classing of a given order agreed with a second analysis for all 137 antiferromagnets in our tests, so it is as sure as the calculated order and structure."}, "notes": ["These values belong to the calculated collinear order, which may well not be the real one, and another order would have others.", "The values leave out spin–orbit coupling.", "The remaining notes are on the crystal's structure and ground state.", "Without a U, r²SCAN can turn an insulating oxide or halide with moments into a metal.", "The magnetic orders were compared without spin–orbit coupling, which is strong on Ru and Os, and can change which is lowest.", "r²SCAN can give a metal moments that are too large, or that the real one lacks, and can choose the wrong order."], "values": {"is_altermagnet": false, "largest_spin_moment_within_a_sphere_μB": 1.01}, "structure": {"cell": {"a": 5.743, "c": 28.496}, "sites": [["Ba", "6c", 0, 0, 0.2132], ["Ba", "6c", 0, 0, 0.3719], ["Ru", "3a", 0, 0, 0], ["Ru", "6c", 0, 0, 0.0885], ["Os", "3b", 0, 0, 0.5], ["O", "18h", 0.1565, 0.8435, 0.9548], ["O", "18h", 0.1611, 0.8389, 0.539]], "relaxed_in": "r²SCAN", "starting_structure": "a guess, made by putting other elements into another crystal's structure, and relaxing or resizing it with learned potentials"}, "ground_state": {"method": "r²SCAN", "program": "dft", "energy_above_hull_meV_per_atom": 0, "magnetic_order": "antiferromagnetic"}, "notes_on_the_results": {"notes": ["In the calculated order, spins are opposed in all of the Os–Ru2 pairs at 3.99 Å and in all of the Ru2–Ru2 pairs at 5.04 Å. An element's sites are numbered as they come in the structure. The real crystal's pattern can be another.", "It isn't an altermagnet, since a translation takes one spin's atoms to the other's, which makes the two spins' bands the same at every k-point. None of the orders that were searched is one."]}}